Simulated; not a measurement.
{"title": "Diffusion of Be through Pd₂Si, as an interstitial", "series": ["Be in silicides, between the sites", "Guests in Pd₂Si, between the sites"], "method": "Plane-wave PAW DFT in our DFT code, in a neutral periodic cell of the ideal crystal, of fixed size, at 0 K, with no zero-point energy or spin–orbit coupling. The learned potential PET-OMat-S 1.0 proposed starting structures, and gives none of the values. r²SCAN relaxed them with quicker settings: a 2×2×2 k-mesh, a smearing of 0.2 eV, coarser grids, larger cores for a host's late metals, and plane waves that fade out around 390 eV. r²SCAN's energies are single points at those structures, on a 6×6×5 mesh (interpolated from a coarser one) with that cutoff at 390 eV and a search for lower electronic and magnetic states, and are extrapolated from a smearing of 0.1 eV to none. PBEsol, RPBE and optB86b-vdW gave single points on the coarse mesh, with spin only where r²SCAN has moments and with those structures stretched to each one's own lattice, and take r²SCAN's correction for the mesh.", "search": "The potential found 6 forms and tried 44 paths between them. r²SCAN then made 10 relaxations, screened the saddles that could matter by single points, and made 5 climbing-image elastic bands, from bent starts. No saddle's vibrations were calculated. The search lets the guest push out a host atom that stays near, but adds no other defect to the ideal crystal. This is diffusion through the perfect lattice, while in a real film grain boundaries are often much faster.", "definitions": "The migration barrier is the highest saddle of the lowest path found on which the guest can travel without end, over the defect's lowest form. The highest saddle over the guest's own element is the solution energy plus the barrier. The guest comes from hexagonal close-packed Be. A relaxation volume is by how much the defect would swell the crystal at a fixed shape (which the bulk modulus also assumes), and directions are on the conventional cell's three axes.", "known_errors": "Interstitials' barriers in compounds haven't been checked against measurements. In tests, a final mesh 1.6 times as dense moved 9 barriers by 0.01 eV on average (0.4% of their size, and 0.03 eV at most), and 21 vacancies' formation energies by 0.03 eV on average (1.4% of their size, and 0.13 eV at most). Cells of twice the size moved 14 barriers by 0.09 eV on average (3.0% of their size, and 0.39 eV at most), and 12 vacancies' formation energies by 0.07 eV on average (2.3% of their size, and 0.29 eV at most). VASP in our DFT code's place moved 7 barriers by 0.01 eV on average (0.3% of their size, and 0.02 eV at most), and 4 vacancies' formation energies by 0.01 eV on average (0.3% of their size, and 0.02 eV at most). The search can miss a lower path or form. Of 53 routes that a test searched again, twice as hard and with other potentials, 4 ended with a saddle or a resting form over 0.1 eV lower, and 2 with one that much higher, by up to 23% of the barrier. ", "host": {"name": "Pd₂Si", "structure": "Fe₂P type", "space_group": "P-62m (189)", "r²SCAN lattice constants, Å": [6.468, 6.468, 3.505], "r²SCAN bulk modulus, GPa": 194, "supercell": "108 sites, at least 11.2 Å from their images", "formation energy, eV per atom": {"r²SCAN": -0.69, "PBEsol": -0.76, "RPBE": -0.66, "optB86b-vdW": -0.67}, "r²SCAN mean Bader charges, e": {"Pd": -0.39, "Si": 0.78}, "r²SCAN chemical potentials, in eV from the pure elements'": {"Pd-rich": {"Pd": 0.0, "Si": -2.08}, "Si-rich": {"Pd": -1.04, "Si": 0.0}}}, "values": {"migration barrier, eV": {"r²SCAN": 1.67, "PBEsol": 1.77, "RPBE": 1.54, "optB86b-vdW": 1.67}, "solution energy, eV": {"r²SCAN": -0.12, "PBEsol": -0.09, "RPBE": -0.16, "optB86b-vdW": -0.1}, "highest saddle over the guest's own element, eV": {"r²SCAN": 1.55, "PBEsol": 1.68, "RPBE": 1.38, "optB86b-vdW": 1.58}, "directions": "That barrier is for travel in all three dimensions.", "agreement": "r²SCAN, PBEsol, RPBE and optB86b-vdW put the migration barrier from 1.54 to 1.77 eV, a spread of 14% of r²SCAN's value."}, "rates": {"about": "Each is log₁₀ of a rate in s⁻¹, as ν exp(−E/kT) with that functional's energy. ν is 8.3 THz, the frequency in a sine-shaped well of the limiting hop's r²SCAN height, length and mass. That leaves out the entropy and the number of equivalent hops, which can add two or more decades, and an error of 0.1 eV is 0.75 decades at 400 °C.", "one interstitial's passages over the highest saddle": {"100 °C": {"r²SCAN": -9.6, "PBEsol": -11.0, "RPBE": -7.9, "optB86b-vdW": -9.7}, "400 °C": {"r²SCAN": 0.4, "PBEsol": -0.4, "RPBE": 1.4, "optB86b-vdW": 0.4}, "800 °C": {"r²SCAN": 5.1, "PBEsol": 4.6, "RPBE": 5.7, "optB86b-vdW": 5.1}}}, "the lowest form, in r²SCAN": {"form": "The guest lies off the sites, 1.24 Å from the nearest. Empty or shared site: Si (1.2 Å from the guest). An atom of Si (2.4 Å from the guest) lies off the sites, 2.36 Å from an atom of Pd.", "guest's nearest atoms' distances, Å": {"Pd": [2.3, 2.3, 2.3, 2.53, 2.53, 2.53], "Si": [2.43, 2.47]}, "guest's Bader charge, e": 1.49, "guest's Bader volume, Å³": 2.6, "guest's moment, μB": 0.0, "relaxation volume, Å³": 9.0, "atoms around the guest (x y z from it, Å)": "Pd -0.70 2.12 0.55; Pd 2.19 -0.45 0.55; Pd -1.48 -1.67 0.55; Si 0.00 0.00 -2.43; Si 0.00 0.00 2.47; Pd -2.16 0.39 -1.24; Pd 1.42 1.68 -1.24; Pd 0.75 -2.07 -1.24; Pd -2.33 0.40 2.25; Pd 0.82 -2.22 2.25; Pd 1.52 1.82 2.25"}, "the highest saddle, in r²SCAN": {"on a hop in which": "the guest moves 3.03 Å and an atom of Si moves 1.09 Å", "guest's nearest atoms' distances, Å": {"Pd": [2.09, 2.16, 2.17, 2.24, 2.28], "Si": [2.17, 2.26]}, "guest's Bader charge, e": 1.57, "guest's Bader volume, Å³": 1.8, "guest's moment, μB": 0.0, "relaxation volume, Å³": 13.7, "atoms around the guest (x y z from it, Å)": "Pd -0.86 0.25 1.89; Pd -0.16 0.02 -2.15; Pd 2.03 0.70 -0.29; Si 1.29 -1.72 -0.32; Pd -1.20 -1.89 -0.19; Si -2.22 0.36 -0.22; Pd -0.56 2.20 -0.27; Si 1.04 2.14 1.56; Si 1.18 2.25 -2.00"}, "path": {"about": "Energies here are r²SCAN's with the quicker settings, over form A, which is the lowest with the final ones. These hops can be repeated without end, and each round advances the guest by 3.23 Å along [1 0 0] on average.", "forms": {"A": {"energy, eV": 0.0, "form": "The guest lies off the sites, 1.24 Å from the nearest. Empty or shared site: Si (1.2 Å from the guest). An atom of Si (2.4 Å from the guest) lies off the sites, 2.36 Å from an atom of Pd."}, "B": {"energy, eV": 1.45, "form": "The guest lies off the sites, 1.75 Å from the nearest."}}, "hops": [{"from": "A", "to": "B", "in which": "the guest moves 3.03 Å and an atom of Si moves 1.09 Å", "top, eV": 1.64}, {"from": "B", "to": "A", "in which": "the guest moves 3.03 Å and an atom of Si moves 1.09 Å", "top, eV": 1.64}]}, "run_times": ["r²SCAN relaxation of the perfect supercell, in our DFT code (108 atoms): 83 s on 16 vCPUs (AMD EPYC).", "r²SCAN single points at the full cutoff, on the fine mesh with a search for lower electronic states, and on the coarse mesh, in our DFT code, 4 runs (108 to 109 atoms): 27 to 41 s each on one H100.", "single points in PBEsol, RPBE, optB86b-vdW, in our DFT code, 2 runs (108 to 109 atoms): 11 to 18 s each on one H100.", "relaxations of a reference crystal or molecule in each functional, in our DFT code, 8 runs (1 to 9 atoms): 5 to 43 s each on 8 vCPUs (AMD EPYC, Intel Xeon).", "a search for forms and paths with the learned potential PET-OMat-S 1.0, which only proposes structures (109 atoms): 1,314 s on 8 vCPUs (AMD EPYC).", "a stretch of the search for the lowest path, which is many r²SCAN relaxations and elastic bands, in our DFT code (109 atoms): 147 s on one H100."]}